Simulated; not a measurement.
{"formula": "Ba2(BO3)I", "space_group": "P-3m1", "property": "orbital make-up of the electronic states", "method": {"name": "r²SCAN, with Löwdin's projections of the states", "program": "our DFT code", "known_error": "In our tests on 61 crystals, our DFT code and VASP agreed within 0.05 eV on a centre and 1 point on a share nine times in ten, but another choice of orbitals often changes a share by 10 to 60% of itself, and typically moves a centre by 0.1 eV, or by 0.3 for an early metal's d and 0.7 for a metal's p."}, "notes": ["Our DFT code projects the states on free atoms' orbitals, made orthogonal by Löwdin's method, and our own script averages over energy, so counts and shares are approximate.", "A shell's centre is the mean energy of the middle 80% of its filled states, over all its element's atoms, and its marks are the means around their 10% and 90% points. Its count includes its share of the bonds, so a formally empty shell has one too.", "What a shell has below the lowest energy that is counted, as in the 2s bands of N, O and F, is left out, so its count can be short.", "Energies are from the valence-band top, and states are counted down to −12 eV, or −17 for Ba 5p. A shell may have gaps between its marks, so its centre is a mean and needn't be a level. Weight in a distant band can pull a mark far out, and the centre too.", "The shares of the highest filled and the lowest empty state are means over any states that are degenerate with them. Those within 0.3 eV can differ, since a flatter band nearby can outweigh that state.", "The rest of the states lies in shells that aren't named, such as most elements' outer s, or in no orbital, as between the atoms. At the lowest empty state it is so large that the named shells are a poor description. Most metals' empty p shells aren't projected on, so their neighbours' counts and shares take in part of that weight.", "The empty d shell of Ba is projected on for the shares, and not for the counts.", "The d shell of Ba is wide enough to take in part of the neighbours' states, so its weight in the filled states can be too high.", "These states are calculated without spin–orbit coupling, which would split Ba 5p and I 5p.", "The remaining notes are on the crystal's structure and ground state.", "The gap in r²SCAN is typically 20 to 30% too narrow, by our tests."], "values": {"filled_shells": {"Ba 5p": {"electrons_per_atom": 5.9, "centre_eV": -11.18, "lower_mark_eV": -11.7, "upper_mark_eV": -10.2}, "B 2p": {"electrons_per_atom": 1.0, "centre_eV": -3.85, "lower_mark_eV": -4.5, "upper_mark_eV": -2.9}, "O 2p": {"electrons_per_atom": 5.2, "centre_eV": -2.26, "lower_mark_eV": -4.8, "upper_mark_eV": -0.6}, "I 5p": {"electrons_per_atom": 5.7, "centre_eV": -1.51, "lower_mark_eV": -2.1, "upper_mark_eV": -0.9}}, "shares_within_0.3_eV_of_the_valence_band_top_percent": {"O 2p": 96, "Ba 5d": 2, "the rest": 2}, "shares_within_0.3_eV_of_the_conduction_band_bottom_percent": {"Ba 5d": 68, "I 5p": 3, "O 2p": 2, "B 2p": 1, "the rest": 26}, "shares_of_the_highest_filled_state_percent": {"O 2p": 99, "the rest": 1}, "shares_of_the_lowest_empty_state_percent": {"Ba 5d": 5, "O 2p": 1, "I 5p": 1, "the rest": 93}}, "structure": {"cell": {"a": 5.567, "c": 11.905}, "sites": [["Ba", "2d", "1/3", "2/3", 0.0684], ["Ba", "2d", "1/3", "2/3", 0.7242], ["B", "2c", 0, 0, 0.1223], ["O", "6i", 0.1441, 0.8559, 0.8781], ["I", "2d", "1/3", "2/3", 0.387]], "relaxed_in": "r²SCAN", "starting_structure": "a guess, made by putting other elements into another crystal's structure, and relaxing or resizing it with learned potentials"}, "ground_state": {"method": "r²SCAN", "program": "our DFT code", "energy_above_hull_meV_per_atom": 0, "magnetic_order": "none"}, "notes_on_the_results": {"notes": ["The highest energy at which Ba 5p holds most of the states is −10.50 eV, and the next band begins 5.10 eV above that."]}, "run_times": {"this_property": ["Our DFT code, r²SCAN single point with density of states, 2 runs (14 atoms, 75 k-points, 720-point k-mesh for the density of states): 22 to 33 s each on 16 vCPUs (Intel Xeon).", "Of these, the runs added for the analysis of the shells (methods run: r²SCAN) used 8.8 vCPU-minutes.", "Of these, the runs added for the analysis of the band edges (methods run: r²SCAN) used 5.9 vCPU-minutes.", "A calculation may also rest on runs that weren't added for it."]}}